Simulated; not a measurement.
{"material": "P2₁2₁2 As₂SO₆(001) on P4₂/mnm SnO₂(101)", "family": "junctions of semiconductors and insulators", "design": {"substrate": "SnO2", "film": "As2SO6", "fit": 1}, "method": "One abrupt interface between two stoichiometric slabs in vacuum, at 0 K, with the film strained to the substrate. Indices are on the axes of each space group's standard setting. Each crystal was relaxed beforehand in r²SCAN+rVV10 in VASP. The learned potential PET-MAD ranked its faces and endings, and with D3 chose the arrangement, and but for magnetic metals and some other magnets set the film's thinning and inner displacements and each slab's far face, which DFT holds as they are. r²SCAN+rVV10 in our DFT code (PAW, 480 eV, dipole correction) relaxed up to 6 Å on each side of the interface, and the same atoms of each slab alone, for up to three pairs of endings. The values are those of the pair with the highest work of separation less the cost of its two cuts, which is the potential's less what the bare slabs gain in DFT. Band edges are those of the unstrained bulk crystals in HSE06, plus any spin–orbit shift from r²SCAN in VASP, lined up by the atoms' potentials in each slab's middle, and followed to the interface along any field there.", "check_against_measurements": {"summary": "The valence offsets were compared with published measurements on 103 pairs, whatever face was measured, and the conduction offsets on 40, many of them derived from measured gaps. They were 0.91 and 0.93 eV off (root mean square). Half of the valence offsets were within 0.38 eV, but 19 missed by over 1 eV, and the worst by 3.9 eV. Sorted afterwards, those with a face that is said to be made neutral by a partly filled plane, or with a warning of a field, did no better than predicting no change, and those with a gap of over 6 eV were about 1.2 eV off. The work and the dipole are unchecked. About a fifth of the library was added after this comparison: most of its magnets, ordered alloys and semimetals, every crystal of over 24 atoms, and those with Pr, Nd or a noble gas.", "properties": {"valence offset": {"bar": "missed, with a mean error in a change of 0.92 eV, against a bar of 0.35 and 1.76 for predicting no change", "least_change_taken_as_resolved": "0.95 eV"}, "conduction offset": {"bar": "missed, with a mean error in a change of 0.70 eV, against a bar of 0.35 and 1.42 for predicting no change", "least_change_taken_as_resolved": "0.95 eV"}}}, "warnings": ["Nothing tests how far the two crystals would react in time, or whether this interface could be grown. Other faces, endings or oxygen contents can give very different values."], "caution": "Some of these results are doubtful; see the notes after them.", "substrate": {"formula": "SnO2", "space_group": "P4_2/mnm", "lattice_lengths_A": [4.752, 4.752, 3.205], "face": "(101)", "cells_in_the_ending": 1, "outer_planes_before_relaxing": "O₂, Sn₂ at 0.8 Å, O₂ at 1.6 Å, O₂ at 2.7 Å", "on_the_relaxed_bare_face": "each element's outermost atom lies at a depth of 0.0 Å for O and 0.9 Å for Sn", "hse06_gap_eV": 2.85, "r2scan_rvv10_gap_without_spin_orbit_coupling_eV": 1.75, "spin_orbit_coupling_included": true, "bare_ionisation_energy_eV": 8.7, "bare_electron_affinity_eV": 5.85}, "film": {"formula": "As2SO6", "space_group": "P2_12_12", "lattice_lengths_A": [4.614, 11.477, 4.665], "face": "(001)", "cells_in_the_ending": 1, "outer_planes_before_relaxing": "O₂, As₂S at 0.8 Å, O₂ at 1.1 Å, O₄ at 1.7 Å", "on_the_relaxed_bare_face": "each element's outermost atom lies at a depth of 0.0 Å for O, 0.8 Å for S and 0.8 Å for As", "note": "The lattice lengths are the unstrained crystal's, and the bare levels the strained film's.", "hse06_gap_eV": 5.72, "r2scan_rvv10_gap_without_spin_orbit_coupling_eV": 4.84, "spin_orbit_coupling_included": true, "bare_ionisation_energy_eV": 7.86, "bare_electron_affinity_eV": 2.14}, "fit": "1 cell of As₂SO₆(001) on 2 of SnO₂(101), with [100] along [010], in 54.5 Å² and 156 atoms; the film is strained by +3.0% and −0.1% in the plane and +0.0% along its normal", "values": {"valence_offset_eV": 1.02, "conduction_offset_eV": 3.89, "work_of_separation_J_per_m2": 0.71, "shortest_distance_across_A": 1.93, "interface_dipole_eV": 0.17, "alignment": "staggered (type II), with the lower conduction edge in SnO₂ and the higher valence edge in As₂SO₆"}, "standard_errors": {}, "definitions": {"valence_offset_eV": "The film's valence edge less the substrate's.", "conduction_offset_eV": "The film's conduction edge less the substrate's.", "work_of_separation_J_per_m2": "The energy to part the interface into two relaxed slabs, with the film still strained.", "shortest_distance_across_A": "The shortest distance between an atom of the substrate and one of the film.", "interface_dipole_eV": "How far joining raises the film's levels against the substrate's, from where a common vacuum level puts them."}, "search": ["the learned potential PET-MAD, with D3's dispersion, relaxed 32 placings, and has a work of separation of 0.69 J/m² for this one", "SnO₂ ends, before relaxing and in one cell of its face, in O₂, Sn₂ at 0.8 Å, O₂ at 1.6 Å, O₂ at 2.7 Å", "As₂SO₆ ends, before relaxing and in one cell of its face, in O₂, As₂S at 0.8 Å, O₂ at 1.1 Å, O₄ at 1.7 Å", "As₂SO₆ is chiral, and the search may have laid it in either hand"], "other_endings": [], "bonding": "shortest distance across 1.93 Å (As–O, the film's atom first); contacts within 1.17 times their covalent radii and 0.7 Å of both atoms' shortest: As–O 1.8 per nm² at 1.93 Å, O–Sn 3.7 per nm² at 2.13–2.16 Å", "structure": {"cell_A": [[4.752, 0.0, 0.0], [0.0, 11.463, 0.0], [0.0, 0.0, 50.4]], "symbols": "O O Sn Sn O O O O Sn Sn O O O O Sn Sn O O O O Sn Sn O O O O Sn Sn O O O O Sn Sn O O O O Sn Sn O O O O Sn Sn O O O O Sn Sn O O O O Sn Sn O O O O Sn Sn O O O O Sn Sn O O O O Sn Sn O O O O Sn Sn O O O O S As As O O O O O O O O As As S O O O O S As As O O O O O O O O As As S O O O O S As As O O O O O O O O As As S O O O O S As As O O O O O O O O As As S O O", "substrate_atoms": 84, "positions_from_the_learned_potential_A": [[1.49, 3.85, 6.89], [0.88, 0.99, 6.89], [0.18, 5.09, 7.77], [2.19, 2.23, 7.77], [3.29, 0.51, 8.46], [3.84, 3.38, 8.47], [1.46, 2.03, 9.65], [0.92, 4.89, 9.65], [4.72, 3.22, 10.37], [2.41, 0.36, 10.37], [3.3, 4.43, 11.19], [3.82, 1.57, 11.19], [1.45, 0.23, 12.22], [0.92, 3.1, 12.22], [0.0, 1.44, 13.03], [2.38, 4.3, 13.03], [3.3, 2.64, 13.85], [3.83, 5.51, 13.85], [1.45, 4.17, 14.88], [0.92, 1.31, 14.88], [0.0, 5.38, 15.69], [2.38, 2.51, 15.69], [3.3, 0.85, 16.5], [3.83, 3.71, 16.5], [1.45, 2.38, 17.54], [0.92, 5.25, 17.54], [0.0, 3.58, 18.35], [2.38, 0.72, 18.35], [3.3, 4.79, 19.16], [3.83, 1.92, 19.16], [1.45, 0.6, 20.21], [0.9, 3.46, 20.2], [4.75, 1.82, 21.01], [2.37, 4.65, 21.0], [3.2, 2.91, 21.77], [3.82, 0.13, 21.75], [1.43, 4.53, 22.83], [0.85, 1.63, 22.97], [4.65, 11.35, 23.56], [2.39, 2.88, 23.69], [3.14, 1.08, 24.54], [3.85, 3.98, 24.33], [1.49, 9.58, 6.89], [0.88, 6.72, 6.89], [0.18, 10.82, 7.77], [2.19, 7.96, 7.77], [3.29, 6.24, 8.46], [3.84, 9.11, 8.47], [1.46, 7.76, 9.65], [0.92, 10.62, 9.65], [4.72, 8.95, 10.37], [2.41, 6.09, 10.37], [3.3, 10.16, 11.19], [3.82, 7.3, 11.19], [1.45, 5.96, 12.22], [0.92, 8.83, 12.22], [0.0, 7.17, 13.03], [2.38, 10.03, 13.03], [3.3, 8.37, 13.85], [3.83, 11.24, 13.85], [1.45, 9.9, 14.88], [0.92, 7.04, 14.88], [0.0, 11.11, 15.69], [2.38, 8.24, 15.69], [3.3, 6.58, 16.5], [3.83, 9.45, 16.5], [1.45, 8.11, 17.54], [0.92, 10.98, 17.54], [0.0, 9.32, 18.35], [2.38, 6.45, 18.35], [3.3, 10.52, 19.16], [3.83, 7.65, 19.16], [1.47, 6.31, 20.19], [0.93, 9.18, 20.19], [0.04, 7.5, 21.0], [2.35, 10.39, 20.98], [3.35, 8.76, 21.73], [3.82, 5.88, 21.77], [1.52, 10.24, 22.93], [0.93, 7.4, 22.9], [4.63, 5.65, 23.66], [2.58, 8.49, 23.57], [3.35, 6.97, 24.5], [3.88, 9.81, 24.52], [0.59, 10.68, 43.51], [4.22, 8.51, 43.5], [0.03, 9.59, 42.75], [1.09, 1.58, 42.73], [3.71, 6.13, 42.7], [2.75, 1.06, 42.46], [2.05, 6.66, 42.44], [1.12, 9.09, 41.79], [3.69, 10.1, 41.8], [3.49, 4.39, 41.85], [1.32, 3.34, 41.93], [0.36, 0.92, 41.24], [4.42, 6.83, 41.23], [3.46, 0.33, 40.98], [1.33, 7.41, 40.96], [2.38, 3.86, 40.95], [2.94, 2.78, 40.17], [1.79, 4.92, 40.16], [0.62, 10.66, 38.85], [4.21, 8.52, 38.85], [0.03, 9.59, 38.07], [1.15, 1.64, 38.02], [3.64, 6.08, 38.0], [2.82, 1.12, 37.72], [1.98, 6.61, 37.71], [1.11, 9.07, 37.13], [3.69, 10.13, 37.15], [3.49, 4.39, 37.1], [1.31, 3.33, 37.12], [0.45, 0.87, 36.54], [4.34, 6.86, 36.53], [3.53, 0.36, 36.26], [1.26, 7.37, 36.24], [2.4, 3.86, 36.18], [2.96, 2.77, 35.4], [1.84, 4.94, 35.41], [0.59, 10.68, 34.18], [4.22, 8.52, 34.19], [0.03, 9.59, 33.41], [1.15, 1.64, 33.35], [3.64, 6.08, 33.33], [2.82, 1.12, 33.06], [1.98, 6.61, 33.05], [1.11, 9.07, 32.47], [3.69, 10.13, 32.49], [3.49, 4.39, 32.43], [1.31, 3.33, 32.45], [0.45, 0.87, 31.88], [4.34, 6.86, 31.86], [3.53, 0.36, 31.59], [1.26, 7.37, 31.58], [2.4, 3.86, 31.52], [2.98, 2.78, 30.74], [1.81, 4.93, 30.75], [0.67, 11.31, 29.07], [0.06, 9.12, 29.87], [4.7, 9.99, 28.75], [0.6, 1.41, 27.93], [3.14, 6.16, 28.22], [2.27, 1.36, 27.38], [1.56, 6.95, 28.13], [0.77, 9.49, 27.55], [3.35, 10.27, 28.33], [2.79, 4.88, 26.84], [0.56, 4.26, 27.57], [4.67, 0.56, 26.49], [3.9, 7.42, 27.21], [2.93, 0.14, 26.19], [0.8, 7.81, 26.73], [1.38, 4.48, 26.41], [1.49, 3.26, 25.59], [0.9, 5.63, 25.58]], "relaxed_positions_A": [[1.49, 3.85, 6.89], [0.88, 0.99, 6.89], [0.18, 5.09, 7.77], [2.19, 2.23, 7.77], [3.29, 0.51, 8.46], [3.84, 3.38, 8.47], [1.46, 2.03, 9.65], [0.92, 4.89, 9.65], [4.72, 3.22, 10.37], [2.41, 0.36, 10.37], [3.3, 4.43, 11.19], [3.82, 1.57, 11.19], [1.45, 0.23, 12.22], [0.92, 3.1, 12.22], [0.0, 1.44, 13.03], [2.38, 4.3, 13.03], [3.3, 2.64, 13.85], [3.83, 5.51, 13.85], [1.45, 4.17, 14.88], [0.92, 1.31, 14.88], [0.0, 5.38, 15.69], [2.38, 2.51, 15.69], [3.3, 0.85, 16.5], [3.83, 3.71, 16.5], [1.45, 2.38, 17.54], [0.92, 5.25, 17.54], [0.0, 3.58, 18.35], [2.38, 0.72, 18.35], [3.3, 4.79, 19.16], [3.83, 1.92, 19.16], [1.44, 0.6, 20.2], [0.9, 3.47, 20.2], [4.75, 1.83, 21.02], [2.37, 4.65, 21.01], [3.21, 2.92, 21.76], [3.82, 0.13, 21.75], [1.43, 4.53, 22.82], [0.85, 1.64, 22.97], [4.64, 11.37, 23.57], [2.4, 2.88, 23.68], [3.14, 1.1, 24.55], [3.87, 3.98, 24.32], [1.49, 9.58, 6.89], [0.88, 6.72, 6.89], [0.18, 10.82, 7.77], [2.19, 7.96, 7.77], [3.29, 6.24, 8.46], [3.84, 9.11, 8.47], [1.46, 7.76, 9.65], [0.92, 10.62, 9.65], [4.72, 8.95, 10.37], [2.41, 6.09, 10.37], [3.3, 10.16, 11.19], [3.82, 7.3, 11.19], [1.45, 5.96, 12.22], [0.92, 8.83, 12.22], [0.0, 7.17, 13.03], [2.38, 10.03, 13.03], [3.3, 8.37, 13.85], [3.83, 11.24, 13.85], [1.45, 9.9, 14.88], [0.92, 7.04, 14.88], [0.0, 11.11, 15.69], [2.38, 8.24, 15.69], [3.3, 6.58, 16.5], [3.83, 9.45, 16.5], [1.45, 8.11, 17.54], [0.92, 10.98, 17.54], [0.0, 9.32, 18.35], [2.38, 6.45, 18.35], [3.3, 10.52, 19.16], [3.83, 7.65, 19.16], [1.46, 6.31, 20.18], [0.92, 9.19, 20.19], [0.04, 7.51, 21.0], [2.35, 10.39, 20.99], [3.34, 8.76, 21.74], [3.83, 5.87, 21.76], [1.5, 10.25, 22.92], [0.94, 7.39, 22.88], [4.63, 5.66, 23.65], [2.56, 8.5, 23.58], [3.34, 6.96, 24.46], [3.86, 9.82, 24.51], [0.68, 10.68, 43.45], [4.31, 8.51, 43.44], [0.12, 9.6, 42.69], [1.18, 1.59, 42.67], [3.8, 6.13, 42.65], [2.84, 1.07, 42.4], [2.14, 6.66, 42.38], [1.21, 9.1, 41.74], [3.78, 10.1, 41.74], [3.58, 4.4, 41.79], [1.41, 3.34, 41.87], [0.45, 0.92, 41.19], [4.51, 6.83, 41.17], [3.55, 0.33, 40.92], [1.42, 7.41, 40.91], [2.47, 3.86, 40.89], [3.03, 2.78, 40.11], [1.88, 4.92, 40.11], [0.71, 10.67, 38.8], [4.29, 8.52, 38.8], [0.12, 9.6, 38.02], [1.24, 1.64, 37.96], [3.73, 6.09, 37.94], [2.91, 1.13, 37.67], [2.07, 6.61, 37.65], [1.2, 9.07, 37.08], [3.78, 10.13, 37.09], [3.58, 4.39, 37.04], [1.4, 3.34, 37.06], [0.54, 0.87, 36.48], [4.43, 6.86, 36.47], [3.62, 0.36, 36.2], [1.35, 7.37, 36.18], [2.49, 3.86, 36.12], [3.05, 2.77, 35.35], [1.93, 4.94, 35.35], [0.68, 10.68, 34.12], [4.31, 8.52, 34.13], [0.12, 9.6, 33.35], [1.24, 1.64, 33.29], [3.73, 6.09, 33.28], [2.91, 1.13, 33.0], [2.07, 6.61, 32.99], [1.2, 9.07, 32.41], [3.78, 10.13, 32.43], [3.58, 4.39, 32.38], [1.4, 3.34, 32.4], [0.54, 0.87, 31.82], [4.43, 6.86, 31.81], [3.62, 0.36, 31.54], [1.35, 7.37, 31.52], [2.49, 3.86, 31.46], [3.05, 2.78, 30.68], [1.9, 4.93, 30.68], [0.71, 11.28, 29.05], [0.08, 9.06, 29.77], [4.72, 9.99, 28.69], [0.62, 1.45, 28.01], [3.17, 6.22, 28.18], [2.28, 1.44, 27.42], [1.58, 7.01, 28.06], [0.77, 9.53, 27.45], [3.36, 10.3, 28.29], [2.81, 4.9, 26.82], [0.58, 4.29, 27.55], [4.68, 0.66, 26.54], [3.93, 7.43, 27.12], [2.95, 0.21, 26.25], [0.83, 7.84, 26.66], [1.4, 4.51, 26.4], [1.5, 3.29, 25.57], [0.92, 5.65, 25.55]], "largest_force_eV_per_A": 0.148}, "notes_on_the_results": {"warnings": ["The joined cell has rearranged, moving an atom of O in As₂SO₆ by 1.7 Å, and another search could end elsewhere."]}, "run_times": ["structure search with the learned potential PET-MAD and D3 (156 atoms): 416 s on 16 vCPUs (AMD EPYC).", "r²SCAN+rVV10 potentials and edges of a bulk crystal in our DFT code, 2 runs (6 to 18 atoms): 6 to 10 s each on 16 vCPUs (Intel Xeon).", "HSE06 band edges of a bulk crystal in our DFT code, 2 runs (6 to 18 atoms): 5 to 16 s each on 16 vCPUs (AMD EPYC).", "r²SCAN+rVV10 relaxation of a slab in our DFT code, 3 runs (72 to 156 atoms): 59 to 583 s each on 16 vCPUs (AMD EPYC).", "r²SCAN+rVV10 single point of a slab in our DFT code, 3 runs (72 to 156 atoms): 28 to 173 s each on 16 vCPUs (AMD EPYC)."]}